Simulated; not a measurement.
{"material": "P-3m1 PtS₂(0001) on Pnma SnS(100)", "family": "junctions of semiconductors and insulators", "design": {"substrate": "SnS", "film": "PtS2", "fit": 1}, "method": "One abrupt interface between two stoichiometric slabs in vacuum, at 0 K, with the film strained to the substrate. Indices are on the axes of each space group's standard setting. Each crystal was relaxed beforehand in r²SCAN+rVV10 in VASP. The learned potential PET-MAD ranked its faces and endings, and with D3 chose the arrangement, and but for magnetic metals and some other magnets set the film's thinning and inner displacements and each slab's far face, which DFT holds as they are. r²SCAN+rVV10 in our DFT code (PAW, 480 eV, dipole correction) relaxed up to 6 Å on each side of the interface, and the same atoms of each slab alone, for up to three pairs of endings. The values are those of the pair with the highest work of separation less the cost of its two cuts, which is the potential's less what the bare slabs gain in DFT. Band edges are those of the unstrained bulk crystals in HSE06, plus any spin–orbit shift from r²SCAN in VASP, lined up by the atoms' potentials in each slab's middle, and followed to the interface along any field there.", "check_against_measurements": {"summary": "The valence offsets were compared with published measurements on 103 pairs, whatever face was measured, and the conduction offsets on 40, many of them derived from measured gaps. They were 0.91 and 0.93 eV off (root mean square). Half of the valence offsets were within 0.38 eV, but 19 missed by over 1 eV, and the worst by 3.9 eV. Sorted afterwards, those with a face that is said to be made neutral by a partly filled plane, or with a warning of a field, did no better than predicting no change, and those with a gap of over 6 eV were about 1.2 eV off. The work and the dipole are unchecked. About a fifth of the library was added after this comparison: most of its magnets, ordered alloys and semimetals, every crystal of over 24 atoms, and those with Pr, Nd or a noble gas.", "properties": {"valence offset": {"bar": "missed, with a mean error in a change of 0.92 eV, against a bar of 0.35 and 1.76 for predicting no change", "least_change_taken_as_resolved": "0.95 eV"}, "conduction offset": {"bar": "missed, with a mean error in a change of 0.70 eV, against a bar of 0.35 and 1.42 for predicting no change", "least_change_taken_as_resolved": "0.95 eV"}}}, "warnings": ["Nothing tests how far the two crystals would react in time, or whether this interface could be grown. Other faces, endings or oxygen contents can give very different values."], "substrate": {"formula": "SnS", "space_group": "Pnma", "lattice_lengths_A": [11.164, 3.962, 4.426], "face": "(100)", "cells_in_the_ending": 1, "outer_planes_before_relaxing": "Sn, S at 0.3 Å, S at 2.6 Å, Sn at 2.9 Å", "on_the_relaxed_bare_face": "each element's outermost atom lies at a depth of 0.0 Å for Sn and 0.4 Å for S", "hse06_gap_eV": 1.23, "r2scan_rvv10_gap_without_spin_orbit_coupling_eV": 1.05, "spin_orbit_coupling_included": true, "bare_ionisation_energy_eV": 4.74, "bare_electron_affinity_eV": 3.51}, "film": {"formula": "PtS2", "space_group": "P-3m1", "lattice_lengths_A": [3.556, 3.556, 5.094], "face": "(0001)", "cells_in_the_ending": 1, "outer_planes_before_relaxing": "S, Pt at 1.2 Å, S at 2.5 Å", "on_the_relaxed_bare_face": "each element's outermost atom lies at a depth of 0.0 Å for S and 1.2 Å for Pt", "note": "The lattice lengths are the unstrained crystal's, and the bare levels the strained film's.", "hse06_gap_eV": 1.2, "r2scan_rvv10_gap_without_spin_orbit_coupling_eV": 0.73, "spin_orbit_coupling_included": true, "bare_ionisation_energy_eV": 5.97, "bare_electron_affinity_eV": 4.77}, "fit": "8 cells of PtS₂(0001) on 5 of SnS(100), with [1-540] along [02-1], in 87.7 Å² and 200 atoms; the film is strained by +4.5% and −4.2% in the plane and +0.5% along its normal", "values": {"valence_offset_eV": -0.65, "conduction_offset_eV": -0.68, "work_of_separation_J_per_m2": 0.41, "shortest_distance_across_A": 3.16, "interface_dipole_eV": 0.58, "alignment": "staggered (type II), with the lower conduction edge in PtS₂ and the higher valence edge in SnS"}, "standard_errors": {}, "definitions": {"valence_offset_eV": "The film's valence edge less the substrate's.", "conduction_offset_eV": "The film's conduction edge less the substrate's.", "work_of_separation_J_per_m2": "The energy to part the interface into two relaxed slabs, with the film still strained.", "shortest_distance_across_A": "The shortest distance between an atom of the substrate and one of the film.", "interface_dipole_eV": "How far joining raises the film's levels against the substrate's, from where a common vacuum level puts them."}, "search": ["the learned potential PET-MAD, with D3's dispersion, relaxed 32 placings, and has a work of separation of 0.44 J/m² for this one", "SnS ends, before relaxing and in one cell of its face, in Sn, S at 0.3 Å, S at 2.6 Å, Sn at 2.9 Å", "PtS₂ ends, before relaxing and in one cell of its face, in S, Pt at 1.2 Å, S at 2.5 Å"], "other_endings": [], "bonding": "shortest distance across 3.16 Å (S–Sn, the film's atom first); contacts within 1.17 times their covalent radii and 0.7 Å of both atoms' shortest: none", "structure": {"cell_A": [[-7.924, 4.426, 0.0], [-3.962, -8.852, 0.0], [0.0, 0.0, 60.48]], "symbols": "Sn S S Sn Sn S S Sn Sn S S Sn Sn S S Sn Sn S S Sn Sn S S Sn Sn S S Sn Sn S S Sn Sn S S Sn Sn S S Sn Sn S S Sn Sn S S Sn Sn S S Sn Sn S S Sn Sn S S Sn Sn S S Sn Sn S S Sn Sn S S Sn Sn S S Sn Sn S S Sn S Pt S S Pt S S Pt S S Pt S S Pt S S Pt S S Pt S S Pt S S Pt S S Pt S S Pt S S Pt S S Pt S S Pt S S Pt S S Pt S S Pt S S Pt S S Pt S S Pt S S Pt S S Pt S S Pt S S Pt S S Pt S S Pt S S Pt S S Pt S S Pt S S Pt S S Pt S S Pt S S Pt S S Pt S S Pt S S Pt S S Pt S S Pt S S Pt S S Pt S", "substrate_atoms": 80, "positions_from_the_learned_potential_A": [[-4.96, -0.46, 7.48], [-6.94, -2.19, 7.84], [-4.96, 0.01, 10.04], [-6.94, -2.69, 10.39], [-4.95, -1.66, 13.09], [-6.93, -4.36, 13.44], [-4.95, -2.14, 15.68], [-6.93, -3.87, 16.03], [-4.95, -0.56, 18.67], [-6.93, -2.28, 19.02], [-4.95, -0.07, 21.26], [-6.93, -2.77, 21.61], [-4.94, -1.69, 24.27], [-6.92, -4.39, 24.61], [-4.95, -2.12, 26.83], [-6.94, -3.87, 27.21], [-8.92, -4.88, 7.48], [-6.94, 2.23, 7.84], [-8.92, -4.42, 10.04], [-6.94, 1.74, 10.39], [-8.91, -6.08, 13.09], [-6.93, 0.07, 13.44], [-4.95, 2.28, 15.68], [-6.93, 0.56, 16.03], [-8.91, -4.98, 18.67], [-6.93, 2.14, 19.02], [-8.91, -4.5, 21.26], [-6.93, 1.66, 21.61], [-4.93, 2.72, 24.31], [-6.92, 0.05, 24.57], [-4.92, 2.24, 26.86], [-6.92, 0.51, 27.2], [-1.0, -0.46, 7.48], [-2.98, -2.19, 7.84], [-1.0, 0.01, 10.04], [-2.98, -2.69, 10.39], [-0.99, -1.66, 13.09], [-2.97, -4.36, 13.44], [-0.99, -2.14, 15.68], [-2.97, -3.87, 16.03], [-0.99, -0.56, 18.67], [-2.97, -2.28, 19.02], [-0.99, -0.07, 21.26], [-2.97, -2.77, 21.61], [-0.97, -1.71, 24.29], [-2.96, -4.38, 24.61], [-0.97, -2.16, 26.84], [-2.99, -3.87, 27.22], [-4.96, -4.88, 7.48], [-6.94, -6.62, 7.84], [-4.96, -4.42, 10.04], [-6.94, -7.11, 10.39], [-4.95, -6.08, 13.09], [-2.97, 0.07, 13.44], [-4.95, -6.57, 15.68], [-2.97, 0.56, 16.03], [-4.95, -4.98, 18.67], [-6.93, -6.71, 19.02], [-4.95, -4.5, 21.26], [-2.97, 1.66, 21.61], [-4.94, -6.12, 24.31], [-2.95, 0.03, 24.55], [-4.92, -6.6, 26.86], [-2.93, 0.47, 27.17], [-8.92, -0.46, 7.48], [-2.98, -6.62, 7.84], [-8.92, 0.01, 10.04], [-10.91, -2.69, 10.39], [-8.91, -1.66, 13.09], [-10.9, -4.36, 13.44], [-8.91, -2.14, 15.68], [-10.9, -3.87, 16.03], [-8.91, -0.56, 18.67], [-10.9, -2.28, 19.02], [-8.91, -0.07, 21.26], [-10.9, -2.77, 21.61], [-8.9, -1.68, 24.29], [-10.88, -4.4, 24.58], [-8.9, -2.13, 26.84], [-10.87, -3.92, 27.19], [-3.93, -1.11, 53.0], [-5.46, 0.21, 51.76], [-3.53, 0.98, 50.54], [-4.11, -0.99, 47.91], [-5.64, 0.33, 46.68], [-3.7, 1.09, 45.45], [-4.11, -0.99, 42.79], [-5.64, 0.33, 41.56], [-3.7, 1.09, 40.33], [-4.11, -0.99, 37.67], [-5.64, 0.33, 36.44], [-3.7, 1.09, 35.21], [-4.3, -0.89, 32.54], [-5.83, 0.43, 31.32], [-3.89, 1.2, 30.1], [-5.42, -7.19, 53.0], [-6.95, -5.87, 51.76], [-5.02, -5.11, 50.54], [-5.6, -7.07, 47.91], [-7.13, -5.76, 46.68], [-5.18, -5.0, 45.45], [-5.6, -7.07, 42.79], [-7.13, -5.76, 41.56], [-5.18, -5.0, 40.33], [-5.6, -7.07, 37.67], [-7.13, -5.76, 36.44], [-5.18, -5.0, 35.21], [-5.78, -6.97, 32.54], [-7.31, -5.64, 31.31], [-5.36, -4.88, 30.08], [-2.94, -4.43, 53.0], [-4.47, -3.11, 51.76], [-2.54, -2.34, 50.54], [-3.12, -4.31, 47.91], [-4.65, -2.99, 46.68], [-2.71, -2.23, 45.45], [-3.12, -4.31, 42.79], [-4.65, -2.99, 41.56], [-2.71, -2.23, 40.33], [-3.12, -4.31, 37.67], [-4.65, -2.99, 36.44], [-2.71, -2.23, 35.21], [-3.29, -4.2, 32.54], [-4.84, -2.89, 31.32], [-2.91, -2.12, 30.07], [-8.39, 2.76, 53.0], [-2.0, -0.34, 51.76], [-4.03, -8.43, 50.54], [-8.57, 2.88, 47.91], [-2.17, -0.23, 46.68], [-4.19, -8.32, 45.45], [-8.57, 2.88, 42.79], [-2.17, -0.23, 41.56], [-4.19, -8.32, 40.33], [-8.57, 2.88, 37.67], [-2.17, -0.23, 36.44], [-4.19, -8.32, 35.21], [-0.83, -1.44, 32.54], [-2.36, -0.12, 31.32], [-4.39, -8.2, 30.09], [-9.87, -3.32, 53.0], [-3.48, -6.43, 51.76], [-9.47, -1.23, 50.54], [-10.06, -3.2, 47.91], [-3.66, -6.31, 46.68], [-9.64, -1.13, 45.45], [-10.06, -3.2, 42.79], [-3.66, -6.31, 41.56], [-9.64, -1.13, 40.33], [-10.06, -3.2, 37.67], [-3.66, -6.31, 36.44], [-9.64, -1.13, 35.21], [-10.24, -3.1, 32.55], [-3.84, -6.2, 31.32], [-9.83, -1.02, 30.09], [-7.4, -0.55, 53.0], [-8.93, 0.76, 51.76], [-7.0, 1.53, 50.54], [-7.58, -0.44, 47.91], [-9.11, 0.88, 46.68], [-7.16, 1.64, 45.45], [-7.58, -0.44, 42.79], [-9.11, 0.88, 41.56], [-7.16, 1.64, 40.33], [-7.58, -0.44, 37.67], [-9.11, 0.88, 36.44], [-7.16, 1.64, 35.21], [-7.76, -0.33, 32.54], [-9.3, 0.99, 31.31], [-7.35, 1.76, 30.08], [-4.92, 2.21, 53.0], [-6.45, 3.53, 51.76], [-8.48, -4.55, 50.54], [-5.11, 2.33, 47.91], [-6.63, 3.65, 46.68], [-8.65, -4.45, 45.45], [-5.11, 2.33, 42.79], [-6.63, 3.65, 41.56], [-8.65, -4.45, 40.33], [-5.11, 2.33, 37.67], [-6.63, 3.65, 36.44], [-8.65, -4.45, 35.21], [-5.28, 2.44, 32.53], [-6.82, 3.76, 31.32], [-8.85, -4.32, 30.08], [-6.41, -3.87, 53.0], [-7.94, -2.55, 51.76], [-6.01, -1.79, 50.54], [-6.59, -3.75, 47.91], [-8.12, -2.44, 46.68], [-6.17, -1.68, 45.45], [-6.59, -3.75, 42.79], [-8.12, -2.44, 41.56], [-6.17, -1.68, 40.33], [-6.59, -3.75, 37.67], [-8.12, -2.44, 36.44], [-6.17, -1.68, 35.21], [-6.76, -3.65, 32.55], [-8.3, -2.33, 31.33], [-6.38, -1.58, 30.09]], "relaxed_positions_A": [[-4.96, -0.46, 7.48], [-6.94, -2.19, 7.84], [-4.96, 0.01, 10.04], [-6.94, -2.69, 10.39], [-4.95, -1.66, 13.09], [-6.93, -4.36, 13.44], [-4.95, -2.14, 15.68], [-6.93, -3.87, 16.03], [-4.95, -0.56, 18.67], [-6.93, -2.28, 19.02], [-4.95, -0.07, 21.26], [-6.93, -2.77, 21.61], [-4.96, -1.67, 24.24], [-6.94, -4.38, 24.63], [-4.97, -2.12, 26.83], [-6.95, -3.86, 27.2], [-8.92, -4.88, 7.48], [-6.94, 2.23, 7.84], [-8.92, -4.42, 10.04], [-6.94, 1.74, 10.39], [-8.91, -6.08, 13.09], [-6.93, 0.07, 13.44], [-4.95, 2.28, 15.68], [-6.93, 0.56, 16.03], [-8.91, -4.98, 18.67], [-6.93, 2.14, 19.02], [-8.91, -4.5, 21.26], [-6.93, 1.66, 21.61], [-4.95, 2.73, 24.29], [-6.94, 0.06, 24.59], [-4.94, 2.25, 26.86], [-6.95, 0.52, 27.18], [-1.0, -0.46, 7.48], [-2.98, -2.19, 7.84], [-1.0, 0.01, 10.04], [-2.98, -2.69, 10.39], [-0.99, -1.66, 13.09], [-2.97, -4.36, 13.44], [-0.99, -2.14, 15.68], [-2.97, -3.87, 16.03], [-0.99, -0.56, 18.67], [-2.97, -2.28, 19.02], [-0.99, -0.07, 21.26], [-2.97, -2.77, 21.61], [-0.99, -1.69, 24.26], [-2.98, -4.37, 24.62], [-0.99, -2.15, 26.84], [-3.0, -3.85, 27.2], [-4.96, -4.88, 7.48], [-6.94, -6.62, 7.84], [-4.96, -4.42, 10.04], [-6.94, -7.11, 10.39], [-4.95, -6.08, 13.09], [-2.97, 0.07, 13.44], [-4.95, -6.57, 15.68], [-2.97, 0.56, 16.03], [-4.95, -4.98, 18.67], [-6.93, -6.71, 19.02], [-4.95, -4.5, 21.26], [-2.97, 1.66, 21.61], [-4.95, -6.1, 24.28], [-2.97, 0.05, 24.57], [-4.94, -6.58, 26.85], [-2.96, 0.49, 27.16], [-8.92, -0.46, 7.48], [-2.98, -6.62, 7.84], [-8.92, 0.01, 10.04], [-10.91, -2.69, 10.39], [-8.91, -1.66, 13.09], [-10.9, -4.36, 13.44], [-8.91, -2.14, 15.68], [-10.9, -3.87, 16.03], [-8.91, -0.56, 18.67], [-10.9, -2.28, 19.02], [-8.91, -0.07, 21.26], [-10.9, -2.77, 21.61], [-8.92, -1.66, 24.26], [-10.89, -4.39, 24.6], [-8.92, -2.13, 26.83], [-10.88, -3.9, 27.17], [-3.88, -1.14, 52.99], [-5.41, 0.17, 51.75], [-3.48, 0.94, 50.53], [-4.06, -1.03, 47.9], [-5.59, 0.29, 46.67], [-3.65, 1.05, 45.44], [-4.06, -1.03, 42.78], [-5.59, 0.29, 41.55], [-3.65, 1.05, 40.32], [-4.06, -1.03, 37.66], [-5.59, 0.29, 36.43], [-3.65, 1.05, 35.2], [-4.3, -0.9, 32.55], [-5.83, 0.43, 31.32], [-3.88, 1.2, 30.1], [-5.36, -7.23, 52.99], [-6.9, -5.91, 51.75], [-4.96, -5.14, 50.53], [-5.55, -7.11, 47.9], [-7.07, -5.8, 46.67], [-5.13, -5.04, 45.44], [-5.55, -7.11, 42.78], [-7.07, -5.8, 41.55], [-5.13, -5.04, 40.32], [-5.55, -7.11, 37.66], [-7.07, -5.8, 36.43], [-5.13, -5.04, 35.2], [-5.76, -6.97, 32.55], [-7.29, -5.65, 31.32], [-5.35, -4.89, 30.08], [-2.89, -4.46, 52.99], [-4.42, -3.14, 51.75], [-2.49, -2.38, 50.53], [-3.07, -4.34, 47.9], [-4.6, -3.03, 46.67], [-2.66, -2.27, 45.44], [-3.07, -4.34, 42.78], [-4.6, -3.03, 41.55], [-2.66, -2.27, 40.32], [-3.07, -4.34, 37.66], [-4.6, -3.03, 36.43], [-2.66, -2.27, 35.2], [-3.29, -4.21, 32.53], [-4.83, -2.89, 31.32], [-2.9, -2.12, 30.07], [-8.34, 2.73, 52.99], [-1.94, -0.38, 51.75], [-3.97, -8.46, 50.53], [-8.52, 2.85, 47.9], [-2.12, -0.26, 46.67], [-4.14, -8.36, 45.44], [-8.52, 2.85, 42.78], [-2.12, -0.26, 41.55], [-4.14, -8.36, 40.32], [-8.52, 2.85, 37.66], [-2.12, -0.26, 36.43], [-4.14, -8.36, 35.2], [-0.82, -1.45, 32.54], [-2.36, -0.13, 31.34], [-4.39, -8.21, 30.1], [-9.82, -3.36, 52.99], [-3.43, -6.46, 51.75], [-9.42, -1.27, 50.53], [-10.01, -3.24, 47.9], [-3.61, -6.35, 46.67], [-9.59, -1.16, 45.44], [-10.01, -3.24, 42.78], [-3.61, -6.35, 41.55], [-9.59, -1.16, 40.32], [-10.01, -3.24, 37.66], [-3.61, -6.35, 36.43], [-9.59, -1.16, 35.2], [-10.22, -3.1, 32.56], [-3.83, -6.21, 31.32], [-9.82, -1.03, 30.08], [-7.34, -0.59, 52.99], [-8.88, 0.73, 51.75], [-6.95, 1.5, 50.53], [-7.53, -0.47, 47.9], [-9.06, 0.84, 46.67], [-7.11, 1.6, 45.44], [-7.53, -0.47, 42.78], [-9.06, 0.84, 41.55], [-7.11, 1.6, 40.32], [-7.53, -0.47, 37.66], [-9.06, 0.84, 36.43], [-7.11, 1.6, 35.2], [-7.76, -0.34, 32.54], [-9.29, 0.98, 31.3], [-7.34, 1.76, 30.08], [-4.87, 2.17, 52.99], [-6.4, 3.49, 51.75], [-8.43, -4.59, 50.53], [-5.05, 2.29, 47.9], [-6.58, 3.61, 46.67], [-8.6, -4.48, 45.44], [-5.05, 2.29, 42.78], [-6.58, 3.61, 41.55], [-8.6, -4.48, 40.32], [-5.05, 2.29, 37.66], [-6.58, 3.61, 36.43], [-8.6, -4.48, 35.2], [-5.27, 2.43, 32.54], [-6.8, 3.75, 31.33], [-8.83, -4.33, 30.08], [-6.35, -3.91, 52.99], [-7.89, -2.59, 51.75], [-5.95, -1.82, 50.53], [-6.54, -3.79, 47.9], [-8.07, -2.48, 46.67], [-6.12, -1.72, 45.44], [-6.54, -3.79, 42.78], [-8.07, -2.48, 41.55], [-6.12, -1.72, 40.32], [-6.54, -3.79, 37.66], [-8.07, -2.48, 36.43], [-6.12, -1.72, 35.2], [-6.75, -3.66, 32.55], [-8.29, -2.34, 31.33], [-6.37, -1.58, 30.08]], "largest_force_eV_per_A": 0.011}, "run_times": ["structure search with the learned potential PET-MAD and D3 (200 atoms): 288 s on 16 vCPUs (AMD EPYC).", "r²SCAN+rVV10 potentials and edges of a bulk crystal in our DFT code, 2 runs (3 to 8 atoms): 4 to 8 s each on 16 vCPUs (AMD EPYC, Intel Xeon).", "HSE06 band edges of a bulk crystal in our DFT code, 2 runs (3 to 8 atoms): 6 to 20 s each on 16 vCPUs (Intel Xeon).", "r²SCAN+rVV10 relaxation of a slab in our DFT code, 3 runs (80 to 200 atoms): 64 to 522 s each on 16 vCPUs (AMD EPYC, Intel Xeon).", "r²SCAN+rVV10 single point of a slab in our DFT code, 3 runs (80 to 200 atoms): 62 to 498 s each on 16 vCPUs (AMD EPYC, Intel Xeon)."]}